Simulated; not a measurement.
{"series": "The size of As on a site of Al in crystals with a gap, at the charge +2", "what_changes": "the host", "about": "These values are gathered from the members' own records, and the series may have further members that aren't given here. A pair of members is compared in the methods that have both. The methods disagree on it if two put it in opposite orders, each by more than any stated margin, and it's otherwise too close to tell if one is within that margin. Signs are counted likewise. A percentage is null where the mean size is within the margin. Agreement between methods doesn't show that they're right.", "quantities": [{"quantity": "the relaxation volume with the Fermi level tied to the conduction band's edge, in Å³", "methods_and_checks": ["Plane-wave PAW DFT, from supercells' stresses, with each method on its own lattice. Against measurements, and as a share of their mean size, HSE06 missed the volumes of 12 dopants in Si, Ge, GaAs and diamond by 20% on average, the pressure shifts of 16 levels in Si, Ge, GaAs and InP by 19%, and the traceless dipoles of 6 defects in Si and diamond by 26%, with every clear sign right. Most of those levels' shifts are largely the band's own. No other host was checked, and so no oxide or nitride."], "members": [{"member": "wurtzite AlN", "HSE06": 14.7, "DD-r²SCAN": 14.6, "r²SCAN": 14.8}, {"member": "zinc-blende AlAs", "HSE06": -4.4, "DD-r²SCAN": -3.6, "r²SCAN": -3.2}, {"member": "α-Al2O3", "HSE06": 19.0, "DD-r²SCAN": 18.3, "r²SCAN": 18.9}], "agreement": {"margin": 0.7, "all methods": {"on_each_member's_sign": {"agree": 3, "disagree": 0}, "on_each_pair's_order": {"agree": 3, "disagree": 0}}, "DD-r²SCAN against HSE06": {"on_each_member's_sign": {"agree": 3, "disagree": 0}, "on_each_pair's_order": {"agree": 3, "disagree": 0}, "mean_difference": 0.0, "mean_absolute_difference_as_percent_of_the_mean_size": 4.2, "mean_absolute_difference_in_changes_between_members_as_percent_of_their_mean_size": 6.4}, "r²SCAN against HSE06": {"on_each_member's_sign": {"agree": 3, "disagree": 0}, "on_each_pair's_order": {"agree": 3, "disagree": 0}, "mean_difference": 0.4, "mean_absolute_difference_as_percent_of_the_mean_size": 3.7, "mean_absolute_difference_in_changes_between_members_as_percent_of_their_mean_size": 5.6}}}]}